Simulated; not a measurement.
{"reaction": "TaH(CH3)2Cl2 + BH3 → TaH2(CH3)Cl2 + BH2CH3", "what": "Exchange of ligands in the gas: CH3 on Ta changes places with H on the B of BH3.", "about": "One reaction of two uncharged molecules in the gas. The first is a precursor for atomic layer or chemical vapour deposition, a fragment of one or the product of its earlier exchanges, and the other a co-reactant, etchant, by-product or radical that it may meet. Such reactions run where doses overlap, and are only analogues of those on a surface. The reaction was listed by rule, so the same pair may react faster in another way, and its molecules may never have been made. Each is taken as a monomer, though some, such as BH3 and many of Al's, dimerise. Formulas show which atoms are joined, and no multiple bonds.", "method": {"program": "PySCF 2.15.1, in Gaussian basis sets with density fitting. Elements beyond Kr have scalar-relativistic core potentials, and lighter ones no relativity.", "search": "The learned potential OrbMol-v2 searched each molecule's shapes, conformers and spins. It sought the path from random guesses with the bonds half made, and by drawing the free molecules together, and followed each saddle down on both sides. Isomers of one complex are taken to interconvert freely.", "structures": "The lowest few forms of each molecule and the lowest path's saddles were relaxed in ωB97X-D3(BJ), in def2-TZVP with def2-SVP on C and H. So were that path's intermediates, and the reactants' complex and the deepest one where the potential binds them by over 34 kJ/mol, in one whole spin. That functional also gave the harmonic vibrations (by finite differences), the dipoles, the Mayer bond orders and the Hirshfeld charges, whose free atoms are spherical, spin-restricted Hartree–Fock ones.", "energies": "Single points on those structures in def2-TZVPD, with no counterpoise correction. ωB97M-V is the main method, and each molecule has the spin that is lowest in it. Open shells are unrestricted, and so is a singlet saddle, pair's complex or molecule with a partly filled d shell, where ωB97X-D3(BJ) finds that lower. Those states were tested for stability only in that functional, from which the others start. The d⁰ molecules of Cr, Ru and Os were tested too, unless a doubt says otherwise, but are taken as open shells only where all four functionals prefer that by 8 kJ/mol or more, since exact exchange favours it. Other singlet molecules are restricted and untested. r²SCAN has no exact exchange, and usually puts barriers too low. Spin–orbit coupling is left out, but for the levels of free O, OH and halogen atoms, which are from separate first-order PBE0 runs in our DFT code.", "CCSD(T)": "On restricted Hartree–Fock orbitals with a frozen core, in def2-TZVPP, plus MP2's change on going to def2-QZVPP. It isn't extrapolated to a complete basis. Transition metals' outer s and p shells, and the d shells of Ga to Br and In to I, are correlated in these valence bases with no counterpoise correction, which overbinds their saddles and complexes (by up to 26 kJ/mol, or 39%, in a few tests in MP2).", "thermal_terms": "Ideal gases at 1 bar, of rigid rotors with unscaled harmonic vibrations, each in one conformer. The entropy of modes under about 100 cm⁻¹ is damped by Grimme's formula. All the methods share these terms.", "rates": "Transition-state theory from the free reactants over each saddle, with Eckart's tunnelling. That is in series with their meeting, as hard spheres 5 Å across, and with the products' parting, by detailed balance with such a meeting (or for a single product, with its falling apart at kT/h). They're forward rates, in the limit of high pressure, with any complex in a steady state. An error of 10 kJ/mol changes one eightfold at 300 °C. The shared entropies' error can be tenfold too, and isn't in the spread."}, "known_errors": ["Against measurements on small molecules, ωB97M-V missed three of our five marks. Its reaction enthalpies are off by 7 kJ/mol on average (8%) in 27 cases with no transition metal, which passed, and by 20 (24%) in 14 with one, which missed. Its 16 rates of abstraction are off threefold on average, which passed. Its 12 other rates are off twentyfold, and their changes between like cases by 106%, which missed. The worst are its only two of transition metals: Ti(NMe2)4 with NH3 is ten million times too slow, for no known reason, and Fe(CO)4 with H2, which changes spin, 20,000 times too fast. Its 20 activation energies are off by 7 kJ/mol (42%), which missed. In that order CCSD(T), which lacks that Ti case, is off by 6%, 16%, elevenfold, eightfold and 21%. Four more cases have no calculated rate. Nearly all the rates are of silanes and germanes, and none is of Mo, W, Ru, Rh or Ir, nor of an exchange between centres, a silylation, an addition to an oxo or a transfer of O.", "In 47 random cases with a rate, most of them small, a separate search from other random starts gave one over ten times higher in 1 (2%), by 300,000 times, and over ten times lower in 2.", "DFT refines only the potential's lowest saddle for a stage, unless that fails. "], "molecules": {"TaH(CH3)2Cl2": {"spin": "singlet", "reacting_bonds": ["Ta–C 2.13 Å, order 1.10"], "charges_e": ["Ta +0.63"], "dipole_D": 1.78, "symmetry_number": 2}, "BH3": {"spin": "singlet", "reacting_bonds": ["B–H 1.20 Å, order 0.98"], "charges_e": ["B +0.18"], "dipole_D": 0.0, "symmetry_number": 6}, "TaH2(CH3)Cl2": {"spin": "singlet", "reacting_bonds": ["Ta–H 1.75 Å, order 0.99"], "charges_e": ["Ta +0.59"], "dipole_D": 1.86, "symmetry_number": 2}, "BH2CH3": {"spin": "singlet", "reacting_bonds": ["B–C 1.56 Å, order 1.16"], "charges_e": ["B +0.18"], "dipole_D": 0.71, "symmetry_number": 1}}, "reaction_enthalpy_at_298_K_kJ_mol": {"ωB97M-V": -8.0, "PW6B95-D3(BJ)": -8.5, "PBE0-D3(BJ)": -9.5, "r²SCAN-D4": -7.8, "CCSD(T)": -1.7, "range": "7.8 kJ/mol, of values near zero", "signs": "too near zero to tell"}, "of_which_zero_point_kJ_mol": 4.1, "reaction_entropy_at_298_K_J_mol_K": 21.6, "ωB97M-V_reaction_free_energy_at_1_bar_kJ_mol": {"100 °C": -16.2, "200 °C": -18.3, "300 °C": -20.3, "400 °C": -22.3}, "paths": [{"whole_spin": "singlet", "tries": 64, "path": "The lowest found. A lower one may exist.", "stages": [{"no_barrier": "On the potential the free reactants can fall together into an intermediate with both the old and the new bonds with no barrier. ωB97X-D3(BJ) single points at 20 places on that approach, from +19 to -108 kJ/mol over those molecules in their lowest spins, show none over 4 kJ/mol, though one between two of them wouldn't show, and that functional and basis tend to bind more than ωB97M-V does."}, {"saddle_between": "an intermediate with both the old and the new bonds and the products' complex, by descents on the potential, whose saddle is like this one", "imaginary_mode_cm-1": "189i", "enthalpy_over_the_free_reactants_at_298_K_kJ_mol": {"ωB97M-V": -107.1, "PW6B95-D3(BJ)": -119.7, "PBE0-D3(BJ)": -124.1, "r²SCAN-D4": -114.1, "CCSD(T)": -111.7, "range": "17.0 kJ/mol, 15% of their mean size", "signs": "agree"}, "of_which_zero_point_kJ_mol": 25.7, "entropy_at_298_K_J_mol_K": -181.1, "parting": ["Ta–C 2.48 Å, order 0.36", "B–H 1.27 Å, order 0.62"], "forming": ["Ta–H 2.01 Å, order 0.33", "B–C 1.66 Å, order 0.87"], "other_bonds_between_the_two": ["Ta–B 2.26 Å, order 0.54", "Ta–H 2.10 Å, order 0.25"], "charge_on_the_first_reactants_atoms_e": 0.13, "structure_Å": "Ta 0.00 0.00 0.00; C -2.25 -0.72 0.75; H -2.72 -0.39 1.68; H -1.41 -1.36 1.09; H -2.91 -1.42 0.21; C 0.11 0.56 2.10; H 1.09 1.06 2.18; H 0.14 -0.29 2.80; H -0.67 1.27 2.43; Cl 1.27 1.55 -1.05; Cl -0.01 -1.97 -1.25; H 1.24 -0.96 0.80; B -2.16 0.63 -0.23; H -1.60 0.35 -1.32; H -3.23 1.14 -0.39; H -1.35 1.46 0.27"}], "lowest_complexes_found": [{"what": "the products' complex", "enthalpy_over_the_free_reactants_at_298_K_kJ_mol": {"ωB97M-V": -163.0, "PW6B95-D3(BJ)": -175.7, "PBE0-D3(BJ)": -183.8, "r²SCAN-D4": -173.0, "range": "20.8 kJ/mol, 12% of their mean size", "signs": "agree"}, "entropy_at_298_K_J_mol_K": -168.3, "parting": ["Ta–C 3.81 Å, order 0.00", "B–H 1.29 Å, order 0.54"], "forming": ["Ta–H 1.95 Å, order 0.40", "B–C 1.57 Å, order 1.25"], "other_bonds_between_the_two": ["Ta–B 2.25 Å, order 0.61", "Ta–H 1.95 Å, order 0.40", "Ta–H 2.20 Å, order 0.22"], "charge_on_the_first_reactants_atoms_e": 0.05}, {"what": "an intermediate with both the old and the new bonds", "enthalpy_over_the_free_reactants_at_298_K_kJ_mol": {"ωB97M-V": -147.7, "PW6B95-D3(BJ)": -164.2, "PBE0-D3(BJ)": -168.2, "r²SCAN-D4": -158.4, "range": "20.5 kJ/mol, 13% of their mean size", "signs": "agree"}, "entropy_at_298_K_J_mol_K": -176.3, "parting": ["Ta–C 2.54 Å, order 0.28", "B–H 1.28 Å, order 0.58"], "forming": ["Ta–H 1.95 Å, order 0.36", "B–C 1.64 Å, order 0.93"], "other_bonds_between_the_two": ["Ta–B 2.25 Å, order 0.58", "Ta–H 2.00 Å, order 0.33"], "charge_on_the_first_reactants_atoms_e": 0.1}, {"what": "the reactants' complex", "enthalpy_over_the_free_reactants_at_298_K_kJ_mol": {"ωB97M-V": -142.4, "PW6B95-D3(BJ)": -155.4, "PBE0-D3(BJ)": -158.9, "r²SCAN-D4": -152.6, "range": "16.5 kJ/mol, 11% of their mean size", "signs": "agree"}, "entropy_at_298_K_J_mol_K": -169.1, "parting": ["Ta–C 2.16 Å, order 1.13", "B–H 1.26 Å, order 0.61"], "forming": ["Ta–H 2.03 Å, order 0.32", "B–C 3.16 Å, order 0.00"], "other_bonds_between_the_two": ["Ta–B 2.26 Å, order 0.67", "Ta–H 2.13 Å, order 0.26", "H–B 1.26 Å, order 0.61"], "charge_on_the_first_reactants_atoms_e": 0.12}]}], "rates": {"°C": [100, 200, 300, 400], "log10_rate_constant_cm3_per_molecule_and_s": {"ωB97M-V": [-9.2, -9.2, -9.1, -9.1], "PW6B95-D3(BJ)": [-9.2, -9.2, -9.1, -9.1], "PBE0-D3(BJ)": [-9.2, -9.2, -9.1, -9.1], "r²SCAN-D4": [-9.2, -9.2, -9.1, -9.1], "CCSD(T)": [-9.2, -9.2, -9.2, -9.1], "range": [0.0, 0.0, 0.1, 0.0]}, "ωB97M-V_log10_chance_per_collision": [0.0, 0.0, 0.0, 0.0], "ωB97M-V_limited_at_300_°C_by": "the reactants' meeting, so this is only a ceiling, and the need to line up can make the real rate far lower", "ωB97M-V_tunnelling_factor_at_the_highest_saddle": [1.0, 1.0, 1.0, 1.0]}, "doubts": ["Some of these results are doubtful; see the notes after them."], "notes_on_the_results": {"doubts": ["Its highest saddle lies below the free reactants in electronic energy, where transition-state theory overstates the rate.", "At 100 °C and 1 bar a complex's free energy in ωB97M-V is 84 kJ/mol under both the free reactants' and the products'. So once collisions have cooled it the pair can be held there, and the products may come far more slowly than this rate, which counts only free reactants."]}, "run_times": ["search over shapes, conformers and spins, with the learned potential OrbMol-v2, 4 runs (4 to 12 atoms): 12 to 26 s each on 4 vCPUs (AMD EPYC, Intel Xeon).", "ωB97X-D3(BJ) relaxations and vibrations, and single points in four functionals, in PySCF, 3 runs (9 to 12 atoms): 304 to 526 s each on 8 vCPUs (AMD EPYC).", "ωB97X-D3(BJ) relaxations and vibrations, and single points in four functionals, in PySCF, 2 runs (4 to 7 atoms): 14 to 70 s each on 4 vCPUs (AMD EPYC, Intel Xeon).", "search for a reaction's path, with the learned potential OrbMol-v2 (16 atoms): 293 s on 16 vCPUs (Intel Xeon).", "ωB97X-D3(BJ) single points along a path, in PySCF (16 atoms): 343 s on 8 vCPUs (AMD EPYC).", "ωB97X-D3(BJ) saddle search and vibrations, and single points in four functionals, in PySCF (16 atoms): 873 s on 8 vCPUs (AMD EPYC).", "ωB97X-D3(BJ) relaxation of a complex, its vibrations, and single points in four functionals, in PySCF, 3 runs (16 atoms): 635 to 1,273 s each on 8 vCPUs (AMD EPYC).", "CCSD(T) in a triple-zeta basis, and MP2 in that and a quadruple-zeta one, in PySCF, 2 runs (12 to 16 atoms): 1,436 to 3,845 s each on 16 vCPUs (AMD EPYC).", "CCSD(T) in a triple-zeta basis, and MP2 in that and a quadruple-zeta one, in PySCF, 2 runs (4 to 7 atoms): 5 to 24 s each on 4 vCPUs (AMD EPYC).", "search for forms with the ligands in other places, with the learned potential OrbMol-v2 (9 atoms): 32 s on 4 vCPUs (AMD EPYC).", "CCSD(T) in a triple-zeta basis, and MP2 in that and a quadruple-zeta one, in PySCF (9 atoms): 543 s on 8 vCPUs (AMD EPYC)."]}